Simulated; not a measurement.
{"material": "P4/nmm WO₃(001) on P4/nmm SrTiN₂(001)", "family": "junctions of semiconductors and insulators", "design": {"substrate": "SrTiN2", "film": "WO3", "fit": 1}, "method": "One abrupt interface between two stoichiometric slabs in vacuum, at 0 K, with the film strained to the substrate. The bulk runs that line the slabs up are on that build too, but HSE06's edges are from an earlier one, and keep the places that they have there against the middle of r²SCAN+rVV10's gap. Indices are on the axes of each space group's standard setting. Each crystal was relaxed beforehand in r²SCAN+rVV10 in VASP. The learned potential PET-MAD ranked its faces and endings, and with D3 chose the arrangement, and but for magnetic metals and some other magnets set the film's thinning and inner displacements and each slab's far face, which DFT at first holds as they are. On earlier builds of our DFT code (PAW, 480 eV, dipole correction), r²SCAN+rVV10 first relaxed up to 6 Å on each side of the interface, and the same atoms of each slab alone, for up to three pairs of endings. The reported pair is the one that then had the highest work of separation less the cost of its two cuts, which is the potential's less what the bare slabs gain in DFT. Our DFT code's own optimiser moved every atom of the film, in the joined cell and alone, and the substrate's outer layers in the joined cell. The bare substrate stayed as it was. Band edges are those of the unstrained bulk crystals in HSE06, plus any spin–orbit shift, lined up by the atoms' potentials in each slab's middle, and followed to the interface along any field there. The spin–orbit shifts of SrTiN₂ and WO₃ are from r²SCAN in VASP.", "check_against_measurements": {"summary": "The valence offsets were compared with published measurements on 103 pairs, whatever face was measured, and the conduction offsets on 40, many of them derived from measured gaps. They were 0.91 and 0.93 eV off (root mean square). Half of the valence offsets were within 0.38 eV, but 19 missed by over 1 eV, and the worst by 3.9 eV. Sorted afterwards, those with a face that is said to be made neutral by a partly filled plane, or with a warning of a field, did no better than predicting no change, and those with a gap of over 6 eV were about 1.2 eV off. The work and the dipole are unchecked. About a fifth of the library was added after this comparison: most of its magnets, ordered alloys and semimetals, every crystal of over 24 atoms, and those with Pr, Nd or a noble gas.", "properties": {"valence offset": {"bar": "missed, with a mean error in a change of 0.92 eV, against a bar of 0.35 and 1.76 for predicting no change", "least_change_taken_as_resolved": "0.95 eV"}, "conduction offset": {"bar": "missed, with a mean error in a change of 0.70 eV, against a bar of 0.35 and 1.42 for predicting no change", "least_change_taken_as_resolved": "0.95 eV"}}}, "warnings": ["Nothing tests how far the two crystals would react in time, or whether this interface could be grown. Other faces, endings or oxygen contents can give very different values."], "caution": "Some of these results are doubtful; see the notes after them.", "substrate": {"formula": "SrTiN2", "space_group": "P4/nmm", "lattice_lengths_A": [3.877, 3.877, 7.692], "face": "(001)", "cells_in_the_ending": 1, "outer_planes_before_relaxing": "SrN, Ti at 1.9 Å, N₂ at 2.6 Å", "on_the_relaxed_bare_face": "each element's outermost atom lies at a depth of 0.0 Å for Sr, 0.1 Å for N and 1.9 Å for Ti", "hse06_gap_eV": 1.92, "r2scan_rvv10_gap_without_spin_orbit_coupling_eV": 1.15, "spin_orbit_coupling_included": true, "bare_ionisation_energy_eV": 3.2, "bare_electron_affinity_eV": 1.28}, "film": {"formula": "WO3", "space_group": "P4/nmm", "lattice_lengths_A": [5.302, 5.302, 3.92], "face": "(001)", "cells_in_the_ending": 1, "outer_planes_before_relaxing": "O, WO₄ at 2.0 Å, W at 2.3 Å (the cut goes through a plane of O₂, and leaves it partly filled, with O)", "on_the_relaxed_bare_face": "each element's outermost atom lies at a depth of 0.0 Å for O and 1.7 Å for W", "note": "The lattice lengths are the unstrained crystal's, and the bare levels the strained film's.", "hse06_gap_eV": 1.66, "r2scan_rvv10_gap_without_spin_orbit_coupling_eV": 0.94, "spin_orbit_coupling_included": true, "bare_ionisation_energy_eV": 8.61, "bare_electron_affinity_eV": null}, "fit": "1 cell of WO₃(001) on 2 of SrTiN₂(001), with [010] along [110], in 30.1 Å² and 96 atoms; the film is strained by +3.4% and +3.4% in the plane, and started at −4.6% along its normal", "values": {"valence_offset_eV": null, "conduction_offset_eV": null, "work_of_separation_J_per_m2": null, "shortest_distance_across_A": 2.5, "interface_dipole_eV": null, "alignment": null}, "standard_errors": {"valence_offset_eV": null, "conduction_offset_eV": null, "interface_dipole_eV": null}, "definitions": {"valence_offset_eV": "The film's valence edge less the substrate's.", "conduction_offset_eV": "The film's conduction edge less the substrate's.", "work_of_separation_J_per_m2": "The energy to part the interface into two relaxed slabs, with the film still strained.", "shortest_distance_across_A": "The shortest distance between an atom of the substrate and one of the film.", "interface_dipole_eV": "How far joining raises the film's levels against the substrate's, from where a common vacuum level puts them.", "standard_errors": "Rough allowances for a field in a slab, charge in r²SCAN's bands or a semimetal's gap on the k-mesh. They aren't statistical, and leave out the method's own error."}, "search": ["SrTiN₂ ends, before relaxing and in one cell of its face, in SrN, Ti at 1.9 Å, N₂ at 2.6 Å", "WO₃ ends, before relaxing and in one cell of its face, in O, WO₄ at 2.0 Å, W at 2.3 Å (the cut goes through a plane of O₂, and leaves it partly filled, with O)"], "other_endings": [], "bonding": "shortest distance across 2.50 Å (O–Sr, the film's atom first); contacts within 1.17 times their covalent radii and 0.7 Å of both atoms' shortest: O–Sr 6.7 per nm² at 2.50–2.52 Å", "structure": {"cell_A": [[3.877, 3.877, 0.0], [-3.877, 3.877, 0.0], [0.0, 0.0, 60.48]], "symbols": "Sr N Ti N N Ti N Sr Sr N Ti N N Ti N Sr Sr N Ti N N Ti N Sr Sr N Ti N N Ti N Sr Sr N Ti N N Ti N Sr Sr N Ti N N Ti N Sr O W O O O O W O O W O O O O W O O W O O O O W O O W O O O O W O O W O O O O W O O W O O O O W O", "substrate_atoms": 48, "positions_from_the_learned_potential_A": [[0.01, 1.94, 7.9], [-1.93, 3.88, 8.05], [-1.94, 3.88, 9.87], [3.87, 3.88, 10.53], [1.93, 1.94, 10.53], [-0.0, 1.94, 11.19], [0.0, 1.94, 13.02], [-1.94, 3.88, 13.12], [0.0, 1.94, 15.61], [-1.94, 3.88, 15.72], [-1.94, 3.88, 17.55], [0.0, 0.0, 18.21], [1.94, 1.94, 18.21], [0.0, 1.94, 18.88], [0.0, 1.94, 20.71], [-1.94, 3.88, 20.81], [0.0, 1.94, 23.3], [-1.94, 3.88, 23.41], [-1.93, 3.88, 25.25], [-0.0, 0.02, 25.77], [1.93, 1.94, 25.85], [0.0, 1.91, 26.57], [0.0, 1.8, 28.38], [-1.9, 3.85, 28.77], [0.01, 5.82, 7.9], [1.94, 3.88, 8.05], [1.94, 3.88, 9.87], [-0.0, 3.88, 10.53], [1.93, 5.82, 10.53], [-0.0, 5.82, 11.19], [-0.0, 5.82, 13.02], [1.94, 3.88, 13.12], [-0.0, 5.82, 15.61], [1.94, 3.88, 15.72], [1.94, 3.88, 17.55], [0.0, 3.88, 18.21], [-1.94, 1.94, 18.21], [-0.0, 5.82, 18.88], [-0.0, 5.82, 20.71], [1.94, 3.88, 20.81], [-0.0, 5.82, 23.3], [1.94, 3.88, 23.41], [1.93, 3.88, 25.25], [-0.0, 3.87, 25.94], [-1.93, 1.94, 25.85], [0.0, 5.85, 26.52], [0.0, 6.03, 28.26], [1.9, 3.85, 28.8], [0.12, 0.77, 52.58], [-0.15, 1.03, 50.92], [1.86, 4.77, 50.96], [-0.01, 6.63, 50.8], [-1.88, 4.77, 50.8], [-0.03, 2.89, 50.95], [-0.1, 4.85, 50.65], [-0.02, 0.9, 48.84], [0.08, 4.67, 48.88], [-0.22, 1.1, 46.9], [1.88, 4.85, 46.98], [-0.1, 6.75, 47.02], [-2.0, 4.83, 47.01], [-0.08, 2.87, 46.97], [-0.25, 5.0, 47.08], [-0.02, 0.89, 45.11], [0.0, 4.75, 45.13], [-0.22, 1.1, 43.16], [1.88, 4.85, 43.24], [-0.1, 6.75, 43.28], [-2.0, 4.83, 43.27], [-0.08, 2.87, 43.23], [-0.25, 5.0, 43.34], [-0.02, 0.89, 41.38], [0.0, 4.75, 41.4], [-0.22, 1.1, 39.42], [1.88, 4.85, 39.5], [-0.1, 6.75, 39.54], [-2.0, 4.83, 39.53], [-0.08, 2.87, 39.49], [-0.25, 5.0, 39.61], [-0.02, 0.89, 37.64], [0.0, 4.75, 37.66], [-0.22, 1.1, 35.68], [1.88, 4.85, 35.77], [-0.1, 6.75, 35.8], [-2.0, 4.83, 35.79], [-0.08, 2.87, 35.76], [-0.22, 4.98, 35.85], [0.02, 0.67, 33.85], [-0.03, 4.96, 33.79], [0.11, 1.1, 32.13], [2.04, 4.91, 31.78], [0.03, 6.83, 31.6], [-2.0, 4.88, 31.78], [0.05, 2.86, 32.26], [0.16, 5.02, 31.92], [-0.03, 4.33, 30.29]], "relaxed_positions_A": [[0.01, 1.94, 7.9], [-1.93, 3.88, 8.05], [-1.94, 3.88, 9.87], [3.87, 3.88, 10.53], [1.93, 1.94, 10.53], [-0.0, 1.94, 11.19], [0.0, 1.94, 13.02], [-1.94, 3.88, 13.12], [0.0, 1.94, 15.61], [-1.94, 3.88, 15.72], [-1.94, 3.88, 17.55], [0.0, 0.0, 18.21], [1.94, 1.94, 18.21], [0.0, 1.94, 18.88], [0.0, 1.94, 20.71], [-1.94, 3.88, 20.81], [0.0, 1.94, 23.3], [-1.94, 3.88, 23.41], [-1.93, 3.88, 25.24], [0.0, 0.02, 25.78], [1.94, 1.95, 25.86], [0.0, 1.92, 26.57], [0.01, 1.83, 28.36], [-1.89, 3.88, 28.73], [0.01, 5.82, 7.9], [1.94, 3.88, 8.05], [1.94, 3.88, 9.87], [-0.0, 3.88, 10.53], [1.93, 5.82, 10.53], [-0.0, 5.82, 11.19], [-0.0, 5.82, 13.02], [1.94, 3.88, 13.12], [-0.0, 5.82, 15.61], [1.94, 3.88, 15.72], [1.94, 3.88, 17.55], [0.0, 3.88, 18.21], [-1.94, 1.94, 18.21], [-0.0, 5.82, 18.88], [-0.0, 5.82, 20.71], [1.94, 3.88, 20.81], [-0.0, 5.82, 23.3], [1.94, 3.88, 23.41], [1.93, 3.88, 25.24], [0.0, 3.88, 25.94], [-1.93, 1.95, 25.86], [0.0, 5.86, 26.54], [0.0, 6.01, 28.31], [1.91, 3.88, 28.74], [0.07, 0.68, 53.14], [-0.1, 0.83, 51.47], [1.93, 4.57, 51.31], [0.05, 6.45, 51.27], [-1.84, 4.56, 51.25], [0.04, 2.67, 51.29], [-0.07, 4.68, 50.95], [0.03, 0.65, 49.29], [0.01, 4.63, 49.21], [-0.18, 0.89, 47.54], [1.92, 4.62, 47.39], [-0.02, 6.54, 47.27], [-1.94, 4.62, 47.31], [-0.03, 2.68, 47.43], [-0.17, 4.76, 47.16], [-0.0, 0.78, 45.48], [0.02, 4.52, 45.4], [-0.19, 0.91, 43.7], [1.91, 4.63, 43.57], [-0.04, 6.55, 43.61], [-1.96, 4.63, 43.54], [-0.03, 2.68, 43.5], [-0.19, 4.78, 43.42], [0.01, 0.62, 41.71], [-0.0, 4.66, 41.63], [-0.19, 0.89, 39.94], [1.91, 4.62, 39.81], [-0.04, 6.54, 39.67], [-1.97, 4.63, 39.76], [-0.05, 2.67, 39.89], [-0.19, 4.77, 39.64], [0.0, 0.79, 37.94], [0.01, 4.47, 37.86], [-0.18, 0.88, 36.16], [1.92, 4.6, 36.02], [-0.04, 6.53, 36.09], [-1.96, 4.61, 35.98], [-0.04, 2.64, 35.92], [-0.19, 4.76, 35.87], [0.02, 0.52, 34.17], [0.01, 4.65, 34.07], [0.06, 0.74, 32.44], [2.04, 4.57, 32.01], [0.05, 6.52, 31.97], [-1.97, 4.57, 32.04], [0.05, 2.57, 32.33], [0.08, 4.63, 32.02], [-0.01, 4.25, 30.33]], "largest_force_eV_per_A": 0.014}, "notes_on_the_results": {"warnings": ["WO₃'s bare levels, and so the dipole, are those of its partly filled plane, and may be far from a real surface's. So may the line-up, where the crystals hardly bond.", "The film is thin, and has vacuum above it, so one under an electrode could keep more polarisation. Where the cell is wide enough, it may have lost its field by splitting into columns that are polarised in opposite directions, in a pattern that depends on the cell and can differ between the joined cell and the film alone. The comparison with measurements had nearly rigid films, and doesn't test a freed one.", "In r²SCAN+rVV10 the joined cell has next to no gap, so charge may have passed between the crystals, which can keep the film polarised there. Its structure and bonding are less sure for that.", "Once freed, the film has a gap of 2.49 eV alone, in r²SCAN+rVV10 on its k-mesh, which is far wider than its bulk's. So it has probably distorted into another form, and the bulk's conduction edge isn't its own."], "why_null": "Values of bare_electron_affinity_eV, conduction_offset_eV, alignment, valence_offset_eV, work_of_separation_J_per_m2 and interface_dipole_eV that aren't known to be sound are left out."}, "run_times": ["structure search with the learned potential PET-MAD and D3 (96 atoms): 173 s on 16 vCPUs (AMD EPYC).", "r²SCAN+rVV10 potentials and edges of a bulk crystal in our DFT code, 2 runs (8 atoms): 8 to 14 s each on 16 vCPUs (AMD EPYC, Intel Xeon).", "HSE06 band edges of a bulk crystal in our DFT code, 2 runs (8 atoms): 4 to 5 s each on 16 vCPUs (AMD EPYC).", "r²SCAN+rVV10 relaxation of a slab in our DFT code, 3 runs (48 to 96 atoms): 35 to 257 s each on 16 vCPUs (AMD EPYC, Intel Xeon).", "r²SCAN+rVV10 single point of a slab in our DFT code, 3 runs (48 to 96 atoms): 16 to 71 s each on 16 vCPUs (AMD EPYC, Intel Xeon).", "r²SCAN+rVV10 single point of a slab in our DFT code, 2 runs (96 atoms): 137 to 179 s each on 16 vCPUs (AMD EPYC, Intel Xeon).", "r²SCAN+rVV10 single point of a slab in our DFT code, 3 runs (48 atoms): 32 to 37 s each on 8 vCPUs (AMD EPYC).", "potentials and band edges of a bulk crystal in our DFT code, in r²SCAN+rVV10, 2 runs (8 atoms): 6 to 14 s each on 16 vCPUs (AMD EPYC, Intel Xeon).", "r²SCAN+rVV10 relaxation of a slab in our DFT code, by its own optimiser, 2 runs (48 to 96 atoms): 91 to 1,086 s each on 32 vCPUs (Intel Xeon).", "HSE06 band edges of SrTiN₂, at listed points and over the zone, in our DFT code (8 atoms): 11 s on 16 vCPUs (AMD EPYC).", "HSE06 band edges of WO₃, at listed points and over the zone, in our DFT code (8 atoms): 8 s on 16 vCPUs (AMD EPYC)."]}